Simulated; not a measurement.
{"formula": "Na3O(NO2)", "space_group": "I4cm", "property": "band gap", "method": {"name": "HSE06, without phonons or spin–orbit coupling, but for the values that name the coupling", "program": "dft", "known_error": "In our tests on 150 semiconductors to which it gave 1 to 4 eV, HSE06 missed the measured gap by 0.3 eV on average, and was up to about 1 eV too narrow in ionic ones."}, "notes": ["Coordinates of k are in the reciprocal axes of the conventional cell."], "values": {"band_gap_eV": 2.38, "gap_type": "direct", "valence_top_at": "zone-boundary point k = (0.5, 0.5, 0)", "conduction_bottom_at": "zone-boundary point k = (0.5, 0.5, 0)", "least_direct_gap_eV": 2.38, "band_gap_with_spin_orbit_eV": 2.38}, "structure": {"cell": {"a": 6.323, "c": 9.068}, "sites": [["Na", "4a", 0, 0, 0], ["Na", "8c", 0.2035, 0.7035, 0.2424], ["N", "4b", 0.5, 0, 0.4534], ["O", "4a", 0, 0, 0.2523], ["O", "8c", 0.1188, 0.6188, 0.5288]], "relaxed_in": "r²SCAN", "starting_structure": "a guess, made by putting other elements into another crystal's structure, and relaxing or resizing it with learned potentials"}, "ground_state": {"method": "r²SCAN", "program": "dft", "energy_above_hull_meV_per_atom": 30, "band_gap_eV": 1.25, "magnetic_order": "none"}, "notes_on_the_results": {"notes": ["Spin–orbit coupling doesn't change the gap in r²SCAN on this structure, and so is taken not to change HSE06's."]}, "run_times": {"this_property": ["HSE06 single point with band energies (14 atoms, 75 k-points, bands at 8 k-points): 21 s on 16 vCPUs (Intel Xeon).", "r²SCAN+SOC single point with band energies (14 atoms, 75 k-points, with a search for the band edges over many further k-points): 43 s on 16 vCPUs (Intel Xeon).", "Together these used 17 vCPU-minutes.", "Of these, the runs added for a study of the band edges with spin–orbit coupling (methods run: r²SCAN+SOC) used 11 vCPU-minutes.", "A calculation may also rest on runs that weren't added for it."]}}